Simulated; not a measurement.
{"series": "Adsorption of XeF2 on β-Ga₂O₃(010)", "what_changes": "how the surface is ended", "about": "These values are gathered from the members' own records, and the series may have further members that aren't given here. A pair of members is compared in the methods that have both. The methods disagree on it if two put it in opposite orders, each by more than any stated margin, and it's otherwise too close to tell if one is within that margin. Signs are counted likewise. A percentage is null where the mean size is within the margin. Agreement between methods doesn't show that they're right.", "quantities": [{"quantity": "adsorption energy, in eV", "methods_and_checks": ["Plane-wave PAW DFT, with one adsorbate in a periodic slab's cell. A learned potential proposed the poses, r²SCAN+rVV10 relaxed the best, and the other functionals took its lowest structure, which they relaxed again on metals and left as it was elsewhere, so another form may be lower in them. Each value is for the lowest structure found in which the adsorbate stays whole, counted from the clean slab and the free adsorbate, and is negative for binding. A member that reacted in every start, or in effect in its lowest structure, is missing. Reactions weren't searched for and no barrier was calculated, so a member with no remark on a lower product may be only metastable too. Members can also differ in their cell, as each one's coverage shows, and unlike surfaces in their slab's thickness and in how fully they're ended."], "members": [{"member": "bare β-Ga₂O₃(010)", "note": "0.7 per nm²; F bonded to the surface's Ga at 1.96 Å; counted from a metastable form of the clean slab; the search also met a lower product of a reaction, at -4.62 eV in r²SCAN+rVV10; that product may have a partly filled band, so its energy may depend more than usual on the coverage; its class is unchecked against measurements", "r²SCAN+rVV10": -1.18, "rev-vdW-DF2": -0.96, "RPBE-D3": -0.83, "HSE06-D3": -1.11, "ωB97M-V": -1.22}, {"member": "fluorinated β-Ga₂O₃(010), with 2.9 terminal F and 8.7 bridging F per nm²", "note": "0.7 per nm²; F bonded to the surface's Ga at 1.91 Å; counted from a metastable form of the clean slab; its class is unchecked against measurements", "r²SCAN+rVV10": -1.27, "rev-vdW-DF2": -0.98, "RPBE-D3": -0.76, "HSE06-D3": -1.15, "ωB97M-V": -1.29}, {"member": "hydroxylated β-Ga₂O₃(010), with 5.8 terminal OH and 5.8 bridging OH per nm²", "note": "0.7 per nm²; F bonded to the surface's Ga at 2.18 Å, hydrogen-bonded; counted from a metastable form of the clean slab; the search also met a lower product of a reaction, at -1.47 eV in r²SCAN+rVV10; its class is unchecked against measurements", "r²SCAN+rVV10": -0.79, "rev-vdW-DF2": -0.58, "RPBE-D3": -0.53, "HSE06-D3": -0.64, "ωB97M-V": -0.78}], "agreement": {"margin": 0.05, "all methods": {"on_each_member's_sign": {"agree": 3, "disagree": 0}, "on_each_pair's_order": {"agree": 2, "disagree": 1}}, "rev-vdW-DF2 against r²SCAN+rVV10": {"on_each_member's_sign": {"agree": 3, "disagree": 0}, "on_each_pair's_order": {"agree": 2, "disagree": 0, "too_close_to_tell": 1}, "mean_difference": 0.24, "mean_absolute_difference_as_percent_of_the_mean_size": 22.2, "mean_absolute_difference_in_changes_between_members_as_percent_of_their_mean_size": 16.7}, "RPBE-D3 against r²SCAN+rVV10": {"on_each_member's_sign": {"agree": 3, "disagree": 0}, "on_each_pair's_order": {"agree": 2, "disagree": 1}, "mean_difference": 0.373, "mean_absolute_difference_as_percent_of_the_mean_size": 34.6, "mean_absolute_difference_in_changes_between_members_as_percent_of_their_mean_size": 52.1}, "HSE06-D3 against r²SCAN+rVV10": {"on_each_member's_sign": {"agree": 3, "disagree": 0}, "on_each_pair's_order": {"agree": 2, "disagree": 0, "too_close_to_tell": 1}, "mean_difference": 0.113, "mean_absolute_difference_as_percent_of_the_mean_size": 10.5, "mean_absolute_difference_in_changes_between_members_as_percent_of_their_mean_size": 16.7}, "ωB97M-V against r²SCAN+rVV10": {"on_each_member's_sign": {"agree": 3, "disagree": 0}, "on_each_pair's_order": {"agree": 3, "disagree": 0}, "mean_difference": -0.0167, "mean_absolute_difference_as_percent_of_the_mean_size": 2.2, "mean_absolute_difference_in_changes_between_members_as_percent_of_their_mean_size": 10.4}}}]}